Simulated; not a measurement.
{"property": "nucleation of a metal on a surface: a small cluster", "metal": "Ti", "atoms": 2, "substrate": "TiN(111), with a full layer of NH in the places of the next N", "series": ["Ti clusters on TiN(111), with a full layer of NH in the places of the next N, by the number of atoms", "Clusters of 2 atoms on TiN(111), with a full layer of NH in the places of the next N, by the metal", "Clusters of 2 Ti atoms, by the substrate"], "slab": "The slab was cut from the bulk crystal, with 7 atomic layers, of which 4 are Ti. The lowest 3 are held at the bulk's places. A held layer of O covers its back. Its cell has 120 atoms. The full, ordered layer is an idealised ending.", "method": "Plane-wave PAW DFT, with a dipole correction, a 3×3 k-mesh and 0.15 eV of Gaussian smearing, from which the energies are extrapolated to none. r²SCAN+rVV10 (cutoff 570 eV) chose the structures. RPBE (510 eV) and PBEsol (510 eV) relaxed those again wherever they give a value, with no wider search. All are on r²SCAN+rVV10's lattice. In the DFT code each final energy had a search for lower electronic states with collinear spins, which doesn't try every magnetic order. There is no spin–orbit, zero-point or thermal term, and no vibrations were calculated. The free atom is in each method's lowest state, which needn't be the real atom's.", "search": "The learned potentials PET-MAD-S v1.6.0 and PET-OMat-S v1.0.0 (with D3) and a third one relaxed 486 random, grown and altered starts, some of them as deep as the lone adatom, and any that split or came within 4.3 Å of its periodic image was dropped. r²SCAN+rVV10 at 450 eV on a 2×2 k-mesh shifted off Γ began to relax 22 of their low structures, and went on with 3, of which 2 had the full settings. A potential also chose some of the relaxations' steps, but every structure here ends on DFT's own forces (at most 0.06 eV/Å, or 0.08 in the other relaxed methods). The lone adatom was relaxed from a structure that another search had found.", "definitions": "On the learned potentials most of this metal's clusters break bonds of this surface, so flat and heaped ones aren't compared. The energies are of the lowest structure that was met by relaxing clusters onto the surface, and include any reaction, so the binding against free atoms is only a lower bound. A positive binding is a gain.", "known_errors": "This method missed our own marks against measurements. In r²SCAN+rVV10, dimers' binding on metals had a median error of 47% (0.09 eV; always guessing the measured median gives 34%), too strong in 6 of 14, with the right sign in 10 of 11 changes over 0.1 eV. Lone atoms' binding, nearly all on metals, had a median error of 26% (0.53 eV; always guessing the measured median gives 15%), too strong in 21 of 26, with the right sign in 48 of 62 changes over 0.1 eV. Whether the flat cluster of six is the lower gave the observed wetting in 50 of 59 pairs, and wrongly said 'wets' in 9 and 'does not wet' in 0, while guessing that metals alone are wetted gets 50. No nitride, silica or passivated face was among these. A search of twice the effort from another seed, on 5 random pairs of this sort, ended over 0.1 eV lower for 3 of 10 structures and as much higher for 1 (by at most 0.6 eV, or 4% of that one's binding against free atoms).", "doubts": ["Some of these results are doubtful; see the notes after them."], "energies_eV": {"binding per atom, against lone adatoms": {"r²SCAN+rVV10": -0.06, "RPBE": -0.16, "PBEsol": 0.02}, "energy per atom over the bulk metal": {"r²SCAN+rVV10": -0.9, "RPBE": -0.74, "PBEsol": -0.98}, "binding per atom, against free atoms": {"r²SCAN+rVV10": 5.77, "RPBE": 5.55, "PBEsol": 6.8}}, "agreement_on_the_sign": {"binding per atom, against lone adatoms": "too close to tell, as a value is within 0.04 eV of zero"}, "structures_in_r²SCAN+rVV10": {"surface_cell_ang": [[10.35, 0.0], [-5.17, 8.96]], "lowest": {"shape": "a line", "distances_between_neighbours_ang": [2.56], "each_atom's_nearest_in_the_slab_ang": ["N 1.91, H 1.91, H 1.91, N 2.02, N 2.07", "N 1.89, H 1.95, N 1.95, N 2.08, H 2.09"], "heights_over_the_clean_slab's_highest_atom_but_H_ang": [1.19, 1.13], "slab_bonds_parted": {"H–N": 2}, "largest_move_of_a_slab_atom_but_H_ang": 0.22, "bader_charge_e": 3.47, "atoms'_Hirshfeld_moments_muB": [0.0, 0.0], "moment_of_the_cell_muB": 0.0, "work_function_eV": 2.8, "binding_within_the_cluster_lifted_off_and_frozen_eV": 1.43, "binding_of_that_frozen_cluster_to_the_slab_eV": 10.12, "distance_to_its_periodic_image_ang": 8.1, "atoms_from_its_middle_ang": ["Ti -1.14 -0.57 0.03", "Ti 1.14 0.57 -0.03"], "nearest_slab_atoms_ang": ["N 2.09 -0.66 -1.10", "N -0.44 0.76 -1.14", "H -0.49 0.73 1.26", "H 0.48 -0.99 0.94", "N -0.51 -2.16 -1.05", "N -2.96 -0.68 -0.96", "N 2.06 2.19 -0.96", "H 0.06 -2.60 -0.32", "H -3.67 -0.76 -0.22", "H 2.47 2.76 -0.22", "Ti 0.42 -0.73 -2.36", "Ti -2.16 0.80 -2.23", "Ti 0.37 2.26 -2.22", "Ti 3.03 0.78 -2.23", "Ti -2.23 -2.26 -2.22"]}}, "lone_adatom": {"binding_against_the_free_atom_eV": {"r²SCAN+rVV10": 5.84, "RPBE": 5.72, "PBEsol": 6.78}, "in_r²SCAN+rVV10": {"each_atom's_nearest_in_the_slab_ang": ["H 1.78, N 1.83, N 1.95, N 1.96"], "heights_over_the_clean_slab's_highest_atom_but_H_ang": [1.08], "slab_bonds_parted": {"H–N": 1}, "largest_move_of_a_slab_atom_but_H_ang": 0.18, "bader_charge_e": 1.89, "atoms'_Hirshfeld_moments_muB": [0.0], "moment_of_the_cell_muB": 0.0, "work_function_eV": 3.26}}, "free_atom's_unpaired_electrons": {"r²SCAN+rVV10": 4.0, "RPBE": 3.7, "PBEsol": 4.0}, "bulk_metal_cohesive_energy_eV": {"r²SCAN+rVV10": 4.88, "RPBE": 4.81, "PBEsol": 5.82}, "clean_slab_in_r²SCAN+rVV10": {"work_function_eV": 2.51}, "notes_on_the_results": {"doubts": ["On the learned potentials, bonds of the slab parted under 91% of the clusters of four that were let down on it. Such structures are many, so a lower one may well have been missed, for the lone adatom too."]}, "run_times": ["relaxations with a learned potential, and not DFT, 3 runs (121 to 122 atoms): 6 to 14 s each on one shared H100.", "search for a cluster's structures on the learned potential PET-MAD-S v1.6.0, 2 runs (121 to 122 atoms): 369 to 1,188 s each on 8 vCPUs (AMD EPYC, Intel Xeon).", "search for a cluster's structures on the learned potential PET-OMat-S v1.0.0, 2 runs (121 to 122 atoms): 269 to 785 s each on 8 vCPUs (AMD EPYC, Intel Xeon).", "r²SCAN+rVV10 points of a first look at a cluster, in the DFT code, 8 runs (121 to 122 atoms): 104 to 259 s each on 16 vCPUs (AMD EPYC, AMD EPYC 9755, AMD EPYC 9R45, Intel Xeon, Intel Xeon 6975P-C).", "r²SCAN+rVV10 points of a first look at a cluster (first steps chosen on PET-MAD-S v1.6.0, corrected to them), in the DFT code, 5 runs (121 to 122 atoms): 99 to 523 s each on 16 vCPUs (AMD EPYC, AMD EPYC 9755, AMD EPYC 9R45, Intel Xeon).", "r²SCAN+rVV10 points of a first look at a cluster (first steps chosen on PET-OMat-S v1.0.0, corrected to them), in the DFT code, 4 runs (121 to 122 atoms): 120 to 405 s each on 16 vCPUs (AMD EPYC, Intel Xeon).", "r²SCAN+rVV10 points that relax a cluster, with the search for lower states (first steps chosen on PET-OMat-S v1.0.0, corrected to them), in the DFT code (122 atoms): 1,467 s on 32 vCPUs (Intel Xeon).", "search for a cluster's structures at the lone adatom's depth, on the learned potential PET-MAD-S v1.6.0, 4 runs (122 atoms): 87 to 255 s each on 16 vCPUs (AMD EPYC, Intel Xeon).", "search for a cluster's structures at the lone adatom's depth, on the learned potential PET-OMat-S v1.0.0, 4 runs (122 atoms): 74 to 117 s each on 16 vCPUs (AMD EPYC, Intel Xeon).", "r²SCAN+rVV10 points of a first look at a cluster (first steps chosen on PET-MAD-S v1.6.0, corrected to them), in the DFT code, 6 runs (122 atoms): 22 to 45 s each on one H100.", "r²SCAN+rVV10 points of a first look at a cluster (first steps chosen on PET-OMat-S v1.0.0, corrected to them), in the DFT code, 4 runs (122 atoms): 19 to 28 s each on one H100.", "r²SCAN+rVV10 points that relax a cluster, with the search for lower states (first steps chosen on PET-MAD-S v1.6.0, corrected to them), in the DFT code (122 atoms): 53 s on one H100.", "RPBE points that relax a cluster, with the search for lower states (first steps chosen on PET-MAD-S v1.6.0, corrected to them), in the DFT code (122 atoms): 51 s on one H100.", "PBEsol points that relax a cluster, with the search for lower states (first steps chosen on PET-MAD-S v1.6.0, corrected to them), in the DFT code (122 atoms): 65 s on one H100.", "r²SCAN+rVV10 single points of a cluster lifted off its slab, with the search for lower states, in the DFT code (2 atoms): 15 s on one H100.", "r²SCAN+rVV10 relaxation of a clean slab (120 atoms): 692 s on 16 vCPUs (AMD EPYC).", "test of whether clusters break a slab's bonds, on the learned potential PET-MAD-S v1.6.0 (124 atoms): 284 s on 4 vCPUs (Intel Xeon).", "test of whether clusters break a slab's bonds, on the learned potential PET-OMat-S v1.0.0 (124 atoms): 157 s on 4 vCPUs (Intel Xeon).", "drawing of a cluster's random starts, 5 runs (121 to 123 atoms): 1 to 2 s each on 4 vCPUs (AMD EPYC, Intel Xeon).", "r²SCAN+rVV10 points that relax a cluster, with the search for lower states (first steps chosen on PET-MAD-S v1.6.0, corrected to them), in the DFT code (121 atoms): 839 s on 32 vCPUs (AMD EPYC 9755).", "RPBE relaxation of a clean slab, 2 runs (120 atoms): 38 to 334 s each on 16 vCPUs (AMD EPYC).", "RPBE points that relax a cluster, with the search for lower states (first steps chosen on PET-MAD-S v1.6.0, corrected to them), in the DFT code (121 atoms): 239 s on 32 vCPUs (Intel Xeon).", "PBEsol relaxation of a clean slab, 2 runs (120 atoms): 32 to 488 s each on 16 vCPUs (AMD EPYC).", "PBEsol points that relax a cluster, with the search for lower states (first steps chosen on PET-MAD-S v1.6.0, corrected to them), in the DFT code (121 atoms): 208 s on 32 vCPUs (Intel Xeon).", "r²SCAN+rVV10 points that relax a cluster, with the search for lower states, in the DFT code (121 atoms): 44 s on one H100.", "RPBE points that relax a cluster, with the search for lower states, in the DFT code (121 atoms): 40 s on one H100.", "PBEsol points that relax a cluster, with the search for lower states, in the DFT code (121 atoms): 27 s on one H100.", "r²SCAN+rVV10 single point of a clean slab, with the search for lower states, in the DFT code (120 atoms): 628 s on 16 vCPUs (AMD EPYC).", "r²SCAN+rVV10 states of a free atom in the DFT code (1 atoms): 54 s on 8 vCPUs (AMD EPYC).", "r²SCAN+rVV10 relaxation of a bulk metal in the DFT code (2 atoms): 18 s on 8 vCPUs (AMD EPYC).", "RPBE single point of a clean slab, with the search for lower states, in the DFT code (120 atoms): 284 s on 16 vCPUs (AMD EPYC).", "RPBE states of a free atom in the DFT code (1 atoms): 61 s on 8 vCPUs (AMD EPYC).", "RPBE relaxation of a bulk metal in the DFT code (2 atoms): 9 s on 8 vCPUs (AMD EPYC).", "PBEsol single point of a clean slab, with the search for lower states, in the DFT code (120 atoms): 279 s on 16 vCPUs (AMD EPYC).", "PBEsol states of a free atom in the DFT code (1 atoms): 69 s on 8 vCPUs (AMD EPYC).", "PBEsol relaxation of a bulk metal in the DFT code (2 atoms): 9 s on 8 vCPUs (AMD EPYC)."]}